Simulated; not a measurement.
{"series": "Paramagnetic pairs with F on a site of O in quartz-type GeO₂, at the charge +1", "what_changes": "its partner (a small v is a vacancy)", "about": "These values are gathered from the members' own records, and the series may have further members that aren't given here. A pair of members is compared in the methods that have both. The methods disagree on it if two put it in opposite orders, each by more than any stated margin, and it's otherwise too close to tell if one is within that margin. Signs are counted likewise. A percentage is null where the mean size is within the margin. Agreement between methods doesn't show that they're right.", "quantities": [{"quantity": "the principal hyperfine coupling of ⁷³Ge, for the shell and along the axis where it's largest in HSE06, in MHz", "methods_and_checks": ["These are calculated by DFT in VASP, in HSE06, a dielectric-dependent PBE0, r²SCAN and PBEsol, all at HSE06's static structure, with no spin–orbit coupling. Even in the hybrids, a small isotropic part can be off by tens of per cent or more for that reason, as each record's tests on radicals show. Each cell has one k-point. For the same spin density a coupling goes as 1/S. Against measured couplings, HSE06's median error in size was 7% for nuclei other than transition-metal guests' own, which passed our check, and 39% for those, which missed it: d³ and d⁵ ions were too small, and the d⁷ and d⁸ ions of Co, Ni and Cu too large."], "members": [{"member": "Al_Ge, S = 1/2", "HSE06": 12.4, "DD-PBE0": 12.8, "r²SCAN": 11.8, "PBEsol": 9.86}, {"member": "F_O, S = 1/2", "note": "never the lowest charge", "HSE06": -1029.0, "DD-PBE0": -1056.0, "r²SCAN": -1000.0, "PBEsol": -925.0}, {"member": "H_i, S = 1/2", "note": "never the lowest charge", "HSE06": -897.0, "DD-PBE0": -924.0, "r²SCAN": -865.0, "PBEsol": -796.0}, {"member": "Y_Ge, S = 1/2", "HSE06": 22.6, "DD-PBE0": 23.3, "r²SCAN": 22.6, "PBEsol": 21.4}], "agreement": {"margin": 1.0, "all methods": {"on_each_member's_sign": {"agree": 4, "disagree": 0}, "on_each_pair's_order": {"agree": 6, "disagree": 0}}, "DD-PBE0 against HSE06": {"on_each_member's_sign": {"agree": 4, "disagree": 0}, "on_each_pair's_order": {"agree": 6, "disagree": 0}, "mean_difference": -13.2, "mean_absolute_difference_as_percent_of_the_mean_size": 2.8, "mean_absolute_difference_in_changes_between_members_as_percent_of_their_mean_size": 2.7}, "r²SCAN against HSE06": {"on_each_member's_sign": {"agree": 4, "disagree": 0}, "on_each_pair's_order": {"agree": 6, "disagree": 0}, "mean_difference": 15.1, "mean_absolute_difference_as_percent_of_the_mean_size": 3.1, "mean_absolute_difference_in_changes_between_members_as_percent_of_their_mean_size": 3.1}, "PBEsol against HSE06": {"on_each_member's_sign": {"agree": 4, "disagree": 0}, "on_each_pair's_order": {"agree": 6, "disagree": 0}, "mean_difference": 50.3, "mean_absolute_difference_as_percent_of_the_mean_size": 10.6, "mean_absolute_difference_in_changes_between_members_as_percent_of_their_mean_size": 10.4}}}, {"quantity": "the principal hyperfine coupling of ¹⁷O, for the shell and along the axis where it's largest in HSE06, in MHz", "methods_and_checks": ["These are calculated by DFT in VASP, in HSE06, a dielectric-dependent PBE0, r²SCAN and PBEsol, all at HSE06's static structure, with no spin–orbit coupling. Even in the hybrids, a small isotropic part can be off by tens of per cent or more for that reason, as each record's tests on radicals show. Each cell has one k-point. For the same spin density a coupling goes as 1/S. Against measured couplings, HSE06's median error in size was 7% for nuclei other than transition-metal guests' own, which passed our check, and 39% for those, which missed it: d³ and d⁵ ions were too small, and the d⁷ and d⁸ ions of Co, Ni and Cu too large."], "members": [{"member": "Al_Ge, S = 1/2", "HSE06": -295.0, "DD-PBE0": -324.0, "r²SCAN": -281.0, "PBEsol": -173.0}, {"member": "F_O, S = 1/2", "note": "never the lowest charge", "HSE06": -157.0, "DD-PBE0": -157.0, "r²SCAN": -156.0, "PBEsol": -156.0}, {"member": "H_i, S = 1/2", "note": "never the lowest charge", "HSE06": -193.0, "DD-PBE0": -197.0, "r²SCAN": -199.0, "PBEsol": -181.0}, {"member": "Y_Ge, S = 1/2", "HSE06": -317.0, "DD-PBE0": -328.0, "r²SCAN": -360.0, "PBEsol": -247.0}], "agreement": {"margin": 1.0, "all methods": {"on_each_member's_sign": {"agree": 4, "disagree": 0}, "on_each_pair's_order": {"agree": 5, "disagree": 1}}, "DD-PBE0 against HSE06": {"on_each_member's_sign": {"agree": 4, "disagree": 0}, "on_each_pair's_order": {"agree": 6, "disagree": 0}, "mean_difference": -11.0, "mean_absolute_difference_as_percent_of_the_mean_size": 4.6, "mean_absolute_difference_in_changes_between_members_as_percent_of_their_mean_size": 16.2}, "r²SCAN against HSE06": {"on_each_member's_sign": {"agree": 4, "disagree": 0}, "on_each_pair's_order": {"agree": 6, "disagree": 0}, "mean_difference": -8.5, "mean_absolute_difference_as_percent_of_the_mean_size": 6.7, "mean_absolute_difference_in_changes_between_members_as_percent_of_their_mean_size": 30.6}, "PBEsol against HSE06": {"on_each_member's_sign": {"agree": 4, "disagree": 0}, "on_each_pair's_order": {"agree": 5, "disagree": 1}, "mean_difference": 51.2, "mean_absolute_difference_as_percent_of_the_mean_size": 21.3, "mean_absolute_difference_in_changes_between_members_as_percent_of_their_mean_size": 72.3}}}]}